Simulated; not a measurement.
{"formula": "La2RhIr3Si4", "space_group": "P-4m2", "property": "plasma frequency and Fermi velocity", "method": {"name": "r²SCAN", "program": "The DFT code and BoltzTraP2 26.3.1", "known_error": "In our tests on 28 metals, its plasma frequencies missed the measured ones by 13% in the median and were mostly too high, most of all in the magnets Fe and FeSn, at 1.7 and 2.6 times the measured."}, "notes": ["BoltzTraP2 interpolated the bands from 1887 irreducible k-points. The sums over the Fermi surface are at 300 K, without spin–orbit coupling. The plasma frequency is Drude's, unscreened. All electrons are taken to have one mean free path λ, which isn't calculated. Correlations that make electrons heavier are left out."], "structure": {"cell": {"a": 4.124, "c": 10.381}, "sites": [["La", "2g", 0, 0.5, 0.2504], ["Rh", "1a", 0, 0, 0], ["Ir", "1b", 0.5, 0.5, 0], ["Ir", "1c", 0.5, 0.5, 0.5], ["Ir", "1d", 0, 0, 0.5], ["Si", "2g", 0, 0.5, 0.6204], ["Si", "2g", 0, 0.5, 0.8803]], "relaxed_in": "r²SCAN", "starting_structure": "a guess, made by putting other elements into another crystal's structure, and relaxing or resizing it with learned potentials"}, "values": {"plasma_frequency_eV": 4.07, "rms_fermi_velocity_1e5_m_per_s": 5.87, "resistivity_times_mean_free_path_1e-16_ohm_m2": 18.6, "lowest_plasma_frequency_eV": 3.28, "highest_plasma_frequency_eV": 5.3, "resistivity_times_mean_free_path_along_best_axis_1e-16_ohm_m2": 11.7, "resistivity_times_mean_free_path_along_worst_axis_1e-16_ohm_m2": 26.5}, "ground_state": {"method": "r²SCAN", "program": "dft", "energy_above_hull_meV_per_atom": 0, "magnetic_order": "none"}, "notes_on_the_results": {"notes": ["The plasma frequency is 3.28 eV in the ab plane and 5.30 along c, with a root mean square of 4.07. On their own k-mesh, these sums have 0.32 states per eV and atom at the Fermi level.", "The resistivity times λ is 26.5 × 10⁻¹⁶ Ω m² in the ab plane and 11.7 along c, with a harmonic mean of 18.6."]}, "run_times": {"this_property": ["r²SCAN single point with band energies (10 atoms, 256 k-points, bands at 50 k-points): 22 s on 4 vCPUs (AMD EPYC).", "r²SCAN single point with band energies, 9 runs (10 atoms, 256 k-points): from 14 s (bands at 126 k-points) to 50 s (bands at 944 k-points) on 16 vCPUs (AMD EPYC), summing to 4.4 min.", "BoltzTraP2, band interpolation and Boltzmann transport, 5 runs (10 atoms, 6 bands): from 5 s (50 irreducible k-points) to 38 s (1,887 irreducible k-points) on 4 vCPUs (AMD EPYC), summing to 66 s.", "Together these used 76 vCPU-minutes."]}}